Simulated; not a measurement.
{"reaction": "Rh(EtCp)(CO) + HCl → RhH(EtCp)Cl(CO)", "what": "Oxidative addition in the gas: the metal inserts into the Cl–H bond of HCl.", "abbreviations": {"EtCp": "ethylcyclopentadienyl, C7H9"}, "about": "One reaction of two uncharged molecules in the gas. The first is a precursor for atomic layer or chemical vapour deposition, a fragment of one or the product of its earlier exchanges, and the other a co-reactant, etchant, by-product or radical that it may meet. Such reactions run where doses overlap, and are only analogues of those on a surface. The reaction was listed by rule, so the same pair may react faster in another way, and its molecules may never have been made. Each is taken as a monomer, though some, such as BH3 and many of Al's, dimerise. Formulas show which atoms are joined, and no multiple bonds.", "method": {"program": "PySCF 2.15.1, in Gaussian basis sets with density fitting. Elements beyond Kr have scalar-relativistic core potentials, and lighter ones no relativity.", "search": "The learned potential OrbMol-v2 searched each molecule's shapes, conformers and spins. It sought the path from random guesses with the bonds half made, and by drawing the free molecules together, and followed each saddle down on both sides. Isomers of one complex are taken to interconvert freely.", "structures": "The lowest few forms of each molecule and the lowest path's saddles were relaxed in ωB97X-D3(BJ), in def2-TZVP with def2-SVP on C and H. So were that path's intermediates, and the reactants' complex and the deepest one where the potential binds them by over 34 kJ/mol, in one whole spin. That functional also gave the harmonic vibrations (by finite differences), the dipoles, the Mayer bond orders and the Hirshfeld charges, whose free atoms are spherical, spin-restricted Hartree–Fock ones.", "energies": "Single points on those structures in def2-TZVPD, with no counterpoise correction. ωB97M-V is the main method, and each molecule has the spin that is lowest in it. Open shells are unrestricted, and so is a singlet saddle, pair's complex or molecule with a partly filled d shell, where ωB97X-D3(BJ) finds that lower. Those states were tested for stability only in that functional, from which the others start. The d⁰ molecules of Cr, Ru and Os were tested too, unless a doubt says otherwise, but are taken as open shells only where all four functionals prefer that by 8 kJ/mol or more, since exact exchange favours it. Other singlet molecules are restricted and untested. r²SCAN has no exact exchange, and usually puts barriers too low. Spin–orbit coupling is left out, but for the levels of free O, OH and halogen atoms, which are from separate first-order PBE0 runs in our DFT code.", "thermal_terms": "Ideal gases at 1 bar, of rigid rotors with unscaled harmonic vibrations, each in one conformer. The entropy of modes under about 100 cm⁻¹ is damped by Grimme's formula. All the methods share these terms.", "rates": "Transition-state theory from the free reactants over each saddle, with Eckart's tunnelling. That is in series with their meeting, as hard spheres 5 Å across, and with the products' parting, by detailed balance with such a meeting (or for a single product, with its falling apart at kT/h). They're forward rates, in the limit of high pressure, with any complex in a steady state. An error of 10 kJ/mol changes one eightfold at 300 °C. The shared entropies' error can be tenfold too, and isn't in the spread."}, "known_errors": ["Against measurements on small molecules, ωB97M-V missed three of our five marks. Its reaction enthalpies are off by 7 kJ/mol on average (8%) in 27 cases with no transition metal, which passed, and by 20 (24%) in 14 with one, which missed. Its 16 rates of abstraction are off threefold on average, which passed. Its 12 other rates are off twentyfold, and their changes between like cases by 106%, which missed. The worst are its only two of transition metals: Ti(NMe2)4 with NH3 is ten million times too slow, for no known reason, and Fe(CO)4 with H2, which changes spin, 20,000 times too fast. Its 20 activation energies are off by 7 kJ/mol (42%), which missed. In that order CCSD(T), which lacks that Ti case, is off by 6%, 16%, elevenfold, eightfold and 21%. Four more cases have no calculated rate. Nearly all the rates are of silanes and germanes, and none is of Mo, W, Ru, Rh or Ir, nor of an exchange between centres, a silylation, an addition to an oxo or a transfer of O.", "In 47 random cases with a rate, most of them small, a separate search from other random starts gave one over ten times higher in 1 (2%), by 300,000 times, and over ten times lower in 2.", "DFT refines only the potential's lowest saddle for a stage, unless that fails. "], "molecules": {"Rh(EtCp)(CO)": {"spin": "singlet", "other_spins_over_it_kJ_mol": {"triplet": {"ωB97M-V": 6.3, "PW6B95-D3(BJ)": 6.6, "PBE0-D3(BJ)": 3.0, "r²SCAN-D4": 2.0}}, "charges_e": ["Rh +0.21"], "dipole_D": 2.0, "symmetry_number": 1}, "HCl": {"spin": "singlet", "reacting_bonds": ["Cl–H 1.28 Å, order 0.99"], "charges_e": ["Cl -0.13"], "dipole_D": 1.26, "symmetry_number": 1}, "RhH(EtCp)Cl(CO)": {"spin": "singlet", "reacting_bonds": ["Rh–Cl 2.33 Å, order 0.83", "Rh–H 1.54 Å, order 0.85"], "charges_e": ["Rh +0.33"], "dipole_D": 5.44, "symmetry_number": 1}}, "the_parted_bond_in_the_product": "Cl–H 2.67 Å, order 0.00", "reaction_enthalpy_at_298_K_kJ_mol": {"ωB97M-V": -165.0, "PW6B95-D3(BJ)": -158.6, "PBE0-D3(BJ)": -166.4, "r²SCAN-D4": -183.0, "range": "24.4 kJ/mol, 15% of their mean size", "signs": "agree"}, "of_which_zero_point_kJ_mol": 12.9, "reaction_entropy_at_298_K_J_mol_K": -157.0, "ωB97M-V_reaction_free_energy_at_1_bar_kJ_mol": {"100 °C": -106.1, "200 °C": -90.0, "300 °C": -73.8, "400 °C": -57.7}, "paths": [{"whole_spin": "singlet", "tries": 88, "path": "The lowest found. A lower one may exist.", "stages": [{"no_barrier": "On the potential the free reactants can fall together into the product with no barrier. ωB97X-D3(BJ) single points at 21 places on that approach, from +6 to -172 kJ/mol over those molecules in their lowest spins, show none over 4 kJ/mol, though one between two of them wouldn't show, and that functional and basis tend to bind more than ωB97M-V does."}], "lowest_complexes_found": [{"what": "the reactants' complex", "enthalpy_over_the_free_reactants_at_298_K_kJ_mol": {"ωB97M-V": -62.3, "PW6B95-D3(BJ)": -58.3, "PBE0-D3(BJ)": -64.1, "r²SCAN-D4": -68.2, "range": "9.9 kJ/mol, 16% of their mean size", "signs": "agree"}, "entropy_at_298_K_J_mol_K": -135.6, "parting": ["Cl–H 1.29 Å, order 0.94"], "forming": ["Rh–Cl 2.42 Å, order 0.41", "Rh–H 3.01 Å, order 0.00"], "charge_on_the_first_reactants_atoms_e": -0.16}]}], "rates": {"no_saddle": "The methods enter only by the reaction's free energy, so their agreement says nothing of the rate's error.", "°C": [100, 200, 300, 400], "log10_rate_constant_cm3_per_molecule_and_s": {"hard spheres": [-9.4, -9.4, -9.3, -9.3]}, "ωB97M-V_log10_chance_per_collision": [0.0, 0.0, 0.0, 0.0], "ωB97M-V_limited_at_300_°C_by": "the reactants' meeting, so this is only a ceiling, and the need to line up can make the real rate far lower"}, "doubts": ["A single product has to lose its energy in collisions, so at a reactor's low pressure the rate can be far lower, or the product may fall apart in another way."], "run_times": ["search over shapes, conformers and spins, with the learned potential OrbMol-v2, 3 runs (2 to 21 atoms): 10 to 220 s each on 4 vCPUs (AMD EPYC).", "ωB97X-D3(BJ) relaxations and vibrations, and single points in four functionals, in PySCF (19 atoms): 4,053 s on 16 vCPUs (AMD EPYC).", "ωB97X-D3(BJ) relaxations and vibrations, and single points in four functionals, in PySCF (2 atoms): 8 s on 4 vCPUs (AMD EPYC).", "ωB97X-D3(BJ) relaxations and vibrations, and single points in four functionals, in PySCF (21 atoms): 4,389 s on 8 vCPUs (AMD EPYC).", "search for a reaction's path, with the learned potential OrbMol-v2 (21 atoms): 433 s on 16 vCPUs (Intel Xeon).", "ωB97X-D3(BJ) single points along a path, in PySCF (21 atoms): 1,568 s on 8 vCPUs (Intel Xeon).", "ωB97X-D3(BJ) relaxation of a complex, its vibrations, and single points in four functionals, in PySCF (21 atoms): 2,873 s on 8 vCPUs (Intel Xeon)."]}